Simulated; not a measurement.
{"formula": "YRhP", "space_group": "I4_1md", "property": "Bader charges", "method": {"name": "r²SCAN, with Bader's analysis of the density", "program": "our DFT code", "known_error": "In our tests on over 100 crystals, our DFT code's and VASP's mean charges of an element differed by 0.01 e in the median, and by about 0.3 e at most, in perchlorates, where our DFT code's match a calculation with all the electrons."}, "notes": ["A Bader charge is not an oxidation state: in a salt it's usually smaller, and in an alloy it also counts how the atoms share the space.", "Our own script averages the atoms' charges, and gives any maximum of the density on a bond between two like atoms of a non-metal or metalloid to those atoms.", "Electrons between the atoms, as in an electride, count as an atom's unless the density has a maximum there."], "values": {"mean_charges_e": {"Y": 1.82, "Rh": -0.9, "P": -0.92}, "mean_basin_volumes_Å3": {"Y": 14.6, "Rh": 20.9, "P": 19.8}}, "structure": {"cell": {"a": 3.947, "c": 14.224}, "sites": [["Y", "4a", 0, 0, 0], ["Rh", "4a", 0, 0, 0.4137], ["P", "4a", 0, 0, 0.578]], "relaxed_in": "r²SCAN", "starting_structure": "a guess, made by putting other elements into another crystal's structure, and relaxing or resizing it with learned potentials"}, "ground_state": {"method": "r²SCAN", "program": "our DFT code", "energy_above_hull_meV_per_atom": 9, "magnetic_order": "none"}, "run_times": {"this_property": ["Our DFT code, r²SCAN single point with Bader charges (6 atoms, 800 k-points): 20 s on 4 vCPUs (AMD EPYC)."]}}